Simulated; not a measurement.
{"property": "nucleation of a metal on a surface: a small cluster, flat against heaped", "metal": "Sn", "atoms": 4, "substrate": "TiN(111), with a full layer of F in the places of the next N", "series": ["Sn clusters on TiN(111), with a full layer of F in the places of the next N, by the number of atoms", "Clusters of 4 atoms on TiN(111), with a full layer of F in the places of the next N, by the metal", "Clusters of 4 Sn atoms, by the substrate"], "slab": "The slab was cut from the bulk crystal, with 7 atomic layers, of which 4 are Ti. The lowest 3 are held at the bulk's places. A held layer of O covers its back. Its cell has 108 atoms. The full, ordered layer is an idealised ending.", "method": "Plane-wave PAW DFT, with a dipole correction, a 3×3 k-mesh and 0.15 eV of Gaussian smearing, from which the energies are extrapolated to none. r²SCAN+rVV10 (cutoff 570 eV) chose the structures. RPBE (510 eV) and PBEsol (510 eV) relaxed those again wherever they give a value, with no wider search. All are on r²SCAN+rVV10's lattice. In the DFT code each final energy had a search for lower electronic states with collinear spins, which doesn't try every magnetic order. There is no spin–orbit, zero-point or thermal term, and no vibrations were calculated. The free atom is in each method's lowest state, which needn't be the real atom's.", "search": "The learned potentials PET-MAD-S v1.6.0 and PET-OMat-S v1.0.0 (with D3) and a third one relaxed 450 random, grown and altered starts, and any that split or came within 4.3 Å of its periodic image was dropped. r²SCAN+rVV10 at 450 eV on a 2×2 k-mesh shifted off Γ began to relax 14 of their low structures, and went on with 7, of which 3 had the full settings. A potential also chose some of the relaxations' steps, but every structure here ends on DFT's own forces (at most 0.06 eV/Å, or 0.08 in the other relaxed methods).", "definitions": "A cluster is heaped if an atom sits on top of others, or stands over 1.2 Å above one and clearly further from the slab, so an upright one counts. Any other is called flat, and can be tilted, puckered or even three-dimensional. Either may be a saddle. One under which a bond of the slab has parted counts apart, as reacted. Reactions, alloying and defects weren't searched for. But for their difference, the energies are of the lower of flat and heaped, and a positive binding is a gain.", "known_errors": "This method missed our own marks against measurements. In r²SCAN+rVV10, dimers' binding on metals had a median error of 47% (0.09 eV; always guessing the measured median gives 34%), too strong in 6 of 14, with the right sign in 10 of 11 changes over 0.1 eV. Lone atoms' binding, nearly all on metals, had a median error of 26% (0.53 eV; always guessing the measured median gives 15%), too strong in 21 of 26, with the right sign in 48 of 62 changes over 0.1 eV. Whether the flat cluster of six is the lower gave the observed wetting in 50 of 59 pairs, and wrongly said 'wets' in 9 and 'does not wet' in 0, while guessing that metals alone are wetted gets 50. No nitride, silica or passivated face was among these. A search of twice the effort from another seed, on 25 random pairs of this sort, ended over 0.1 eV lower for 8 of 129 structures and as much higher for 1 (by at most 1.2 eV, or 11% of that one's binding against free atoms). It found 6 forms that the first hadn't, and missed 3. With a denser mesh (and a metal one layer thicker) or a wider sheet, the binding per atom of 12 clusters of four against free atoms moved by at most 0.09 eV (2%). Heaped less flat moved by at most 0.11 eV (10% of its mean size), but for one case whose new search missed the lowest heap, by 2.0 eV.", "doubts": ["Some of these results are doubtful; see the notes after them."], "energies_eV": {"heaped less flat, for the whole cluster (positive if flat is lower)": {"r²SCAN+rVV10": 0.27, "RPBE": 0.02, "PBEsol": 0.04}, "binding per atom, against lone adatoms": {"r²SCAN+rVV10": 2.04, "RPBE": 1.99, "PBEsol": 2.24}, "binding of the last atom, against a lone adatom": {"r²SCAN+rVV10": 3.29, "RPBE": 3.11, "PBEsol": 3.61}, "binding per atom, against free atoms": {"r²SCAN+rVV10": 2.44, "RPBE": 2.09, "PBEsol": 2.53}, "binding against two clusters, of 2 and 2 atoms": {"r²SCAN+rVV10": 3.98, "RPBE": 3.51, "PBEsol": 4.28}}, "agreement_on_the_sign": {"heaped less flat, for the whole cluster (positive if flat is lower)": "too close to tell, as a value is within 0.05 eV of zero", "binding per atom, against lone adatoms": "all 3 methods agree"}, "structures_in_r²SCAN+rVV10": {"surface_cell_ang": [[10.35, 0.0], [-5.17, 8.96]], "flat": {"shape": "planar", "raised_atoms": 0, "distances_between_neighbours_ang": [2.83, 2.83, 2.83, 2.83, 2.97], "each_atom's_nearest_in_the_slab_ang": ["F 3.20", "F 3.21", "F 3.16", "F 3.15"], "heights_over_the_clean_slab's_highest_atom_but_H_ang": [3.16, 3.2, 3.18, 3.17], "largest_move_of_a_slab_atom_but_H_ang": 0.04, "bader_charge_e": 0.14, "atoms'_Hirshfeld_moments_muB": [0.0, 0.0, 0.0, 0.0], "moment_of_the_cell_muB": 0.0, "work_function_eV": 4.49, "binding_within_the_cluster_lifted_off_and_frozen_eV": 9.11, "binding_of_that_frozen_cluster_to_the_slab_eV": 0.63, "distance_to_its_periodic_image_ang": 5.6, "atoms_from_its_middle_ang": ["Sn -1.22 0.84 -0.02", "Sn 1.22 -0.84 0.02", "Sn 1.36 1.99 0.01", "Sn -1.36 -1.99 -0.01"], "nearest_slab_atoms_ang": ["F -1.24 -2.27 -3.14", "F 1.37 2.21 -3.15", "F -1.23 0.73 -3.21", "F 1.37 -0.77 -3.18"]}, "heaped": {"shape": "planar", "raised_atoms": 2, "distances_between_neighbours_ang": [2.82, 2.83, 2.83, 2.83, 2.97], "each_atom's_nearest_in_the_slab_ang": ["F 5.90", "F 3.44", "F 3.52", "F 5.81"], "heights_over_the_clean_slab's_highest_atom_but_H_ang": [5.73, 3.22, 3.17, 5.68], "largest_move_of_a_slab_atom_but_H_ang": 0.02, "bader_charge_e": 0.08, "atoms'_Hirshfeld_moments_muB": [0.0, 0.0, 0.0, 0.0], "moment_of_the_cell_muB": 0.0, "work_function_eV": 4.29, "binding_within_the_cluster_lifted_off_and_frozen_eV": 9.11, "binding_of_that_frozen_cluster_to_the_slab_eV": 0.36, "distance_to_its_periodic_image_ang": 7.2, "atoms_from_its_middle_ang": ["Sn -0.03 0.76 1.28", "Sn -0.22 2.06 -1.23", "Sn 0.02 -0.76 -1.28", "Sn 0.22 -2.05 1.23"], "nearest_slab_atoms_ang": ["F -1.36 1.65 -4.45", "F -1.36 -1.35 -4.46", "F 1.26 0.16 -4.45", "F 1.25 3.14 -4.43"]}}, "lone_adatom": {"binding_against_the_free_atom_eV": {"r²SCAN+rVV10": 0.39, "RPBE": 0.11, "PBEsol": 0.29}, "in_r²SCAN+rVV10": {"each_atom's_nearest_in_the_slab_ang": ["F 2.50"], "heights_over_the_clean_slab's_highest_atom_but_H_ang": [2.52], "largest_move_of_a_slab_atom_but_H_ang": 0.06, "bader_charge_e": 0.19, "atoms'_Hirshfeld_moments_muB": [1.7], "moment_of_the_cell_muB": 1.9, "work_function_eV": 4.16}}, "free_atom's_unpaired_electrons": {"r²SCAN+rVV10": 2.0, "RPBE": 2.0, "PBEsol": 2.0}, "clean_slab_in_r²SCAN+rVV10": {"work_function_eV": 4.28}, "other_runs": "Those of the lone adatom, the clean slab and the other references are in this pair's record of two atoms, and each smaller cluster's in its own.", "notes_on_the_results": {"doubts": ["With 1 Sn a reacted structure lies lower in r²SCAN+rVV10, so the intact ones that the energies use are only metastable.", "The program questioned the state or energy of the free atom in PBEsol (fractionally_occupied_shell)."]}, "run_times": ["relaxations with a learned potential, and not DFT, 5 runs (112 atoms): 1 to 18 s each on one shared H100.", "search for a cluster's structures on the learned potential PET-MAD-S v1.6.0 (112 atoms): 350 s on 8 vCPUs (Intel Xeon).", "search for a cluster's structures on the learned potential PET-OMat-S v1.0.0 (112 atoms): 277 s on 8 vCPUs (Intel Xeon).", "r²SCAN+rVV10 points of a first look at a cluster, in the DFT code, 3 runs (112 atoms): 15 to 30 s each on one H100.", "r²SCAN+rVV10 points of a first look at a cluster (first steps chosen on PET-MAD-S v1.6.0, corrected to them), in the DFT code, 4 runs (112 atoms): 19 to 61 s each on one H100.", "r²SCAN+rVV10 points of a first look at a cluster (first steps chosen on PET-OMat-S v1.0.0, corrected to them), in the DFT code, 7 runs (112 atoms): 17 to 46 s each on one H100.", "r²SCAN+rVV10 points that relax a cluster (first steps chosen on PET-OMat-S v1.0.0, corrected to them), in the DFT code, 2 runs (112 atoms): 27 to 44 s each on one H100.", "r²SCAN+rVV10 points that relax a cluster (first steps chosen on PET-MAD-S v1.6.0, corrected to them), in the DFT code, 2 runs (112 atoms): 24 to 33 s each on one H100.", "r²SCAN+rVV10 points that relax a cluster, with the search for lower states (first steps chosen on PET-MAD-S v1.6.0, corrected to them), in the DFT code, 2 runs (112 atoms): 74 to 84 s each on one H100.", "r²SCAN+rVV10 points that relax a cluster, with the search for lower states, in the DFT code (112 atoms): 51 s on one H100.", "RPBE points that relax a cluster, with the search for lower states (first steps chosen on PET-MAD-S v1.6.0, corrected to them), in the DFT code (112 atoms): 49 s on one H100.", "PBEsol points that relax a cluster, with the search for lower states (first steps chosen on PET-MAD-S v1.6.0, corrected to them), in the DFT code (112 atoms): 57 s on one H100.", "r²SCAN+rVV10 single points of a cluster lifted off its slab, with the search for lower states, in the DFT code, 2 runs (4 atoms): 10 to 12 s each on one H100.", "RPBE points that relax a cluster, with the search for lower states, in the DFT code (112 atoms): 47 s on one H100.", "PBEsol points that relax a cluster, with the search for lower states, in the DFT code (112 atoms): 28 s on one H100."]}